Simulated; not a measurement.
{"formula": "La3Si5", "space_group": "Cmcm", "property": "plasma frequency and Fermi velocity", "method": {"name": "r²SCAN", "program": "The DFT code and BoltzTraP2 26.3.1", "known_error": "In our tests on 28 metals, its plasma frequencies missed the measured ones by 13% in the median and were mostly too high, most of all in the magnets Fe and FeSn, at 1.7 and 2.6 times the measured."}, "notes": ["BoltzTraP2 interpolated the bands from 660 irreducible k-points. The sums over the Fermi surface are at 300 K, without spin–orbit coupling. The plasma frequency is Drude's, unscreened. All electrons are taken to have one mean free path λ, which isn't calculated. Correlations that make electrons heavier are left out."], "caution": "The crystal's structure or ground state is in some doubt; see the notes after the results.", "values": {"plasma_frequency_eV": 2.86, "rms_fermi_velocity_1e5_m_per_s": 3.66, "resistivity_times_mean_free_path_1e-16_ohm_m2": 23.7, "lowest_plasma_frequency_eV": 2.45, "highest_plasma_frequency_eV": 3.28, "resistivity_times_mean_free_path_along_best_axis_1e-16_ohm_m2": 18.1, "resistivity_times_mean_free_path_along_worst_axis_1e-16_ohm_m2": 31.0}, "structure": {"cell": {"a": 9.607, "b": 7.886, "c": 9.565}, "sites": [["La", "4c", 0, 0.1577, 0.25], ["La", "8e", 0.2911, 0, 0], ["Si", "4c", 0, 0.566, 0.25], ["Si", "8f", 0, 0.1978, 0.5671], ["Si", "8g", 0.1842, 0.7864, 0.25]], "relaxed_in": "r²SCAN", "starting_structure": "a guess, made by putting other elements into another crystal's structure, and relaxing or resizing it with learned potentials"}, "ground_state": {"method": "r²SCAN", "program": "dft", "energy_above_hull_meV_per_atom": 50, "magnetic_order": "none"}, "notes_on_the_results": {"notes": ["The plasma frequency is 3.28 eV along c, 2.77 along a and 2.45 along b, with a root mean square of 2.86. On their own k-mesh, these sums have 0.53 states per eV and atom at the Fermi level.", "The resistivity times λ is 18.1 × 10⁻¹⁶ Ω m² along c, 25.7 along a and 31.0 along b, with a harmonic mean of 23.7.", "The remaining notes are on the crystal's structure and ground state.", "The crystal lies 50 meV per atom above another structure of this formula, one built by analogy with a form of Sm₃Ge₅, in space group P-62c."]}, "run_times": {"this_property": ["r²SCAN single point with band energies, 7 runs (16 atoms, 144 k-points): from 24 s (bands at 48 k-points) to 69 s (bands at 320 k-points) on 16 vCPUs (Intel Xeon), summing to 5.2 min.", "BoltzTraP2, band interpolation and Boltzmann transport, 4 runs (16 atoms): from 3 s (8 bands, 125 irreducible k-points) to 4 s (8 bands, 660 irreducible k-points) on 4 vCPUs (AMD EPYC), summing to 14 s.", "Together these used 84 vCPU-minutes."]}}